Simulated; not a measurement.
{"formula": "Ba7Al4Si9", "space_group": "Fmm2", "property": "plasma frequency and Fermi velocity", "method": {"name": "r²SCAN", "program": "The DFT code and BoltzTraP2 26.3.1", "known_error": "In our tests on 28 metals, its plasma frequencies missed the measured ones by 13% in the median and were mostly too high, most of all in the magnets Fe and FeSn, at 1.7 and 2.6 times the measured."}, "notes": ["BoltzTraP2 interpolated the bands from 188 irreducible k-points. The sums over the Fermi surface are at 300 K, without spin–orbit coupling. The plasma frequency is Drude's, unscreened. All electrons are taken to have one mean free path λ, which isn't calculated. Correlations that make electrons heavier are left out."], "values": {"plasma_frequency_eV": 1.31, "rms_fermi_velocity_1e5_m_per_s": 2.53, "resistivity_times_mean_free_path_1e-16_ohm_m2": 80.4, "lowest_plasma_frequency_eV": 0.94, "highest_plasma_frequency_eV": 1.8, "resistivity_times_mean_free_path_along_best_axis_1e-16_ohm_m2": 47.0, "resistivity_times_mean_free_path_along_worst_axis_1e-16_ohm_m2": 137}, "structure": {"cell": {"a": 10.437, "b": 25.491, "c": 8.472}, "sites": [["Ba", "4a", 0, 0, 0], ["Ba", "8b", 0.25, 0.25, 0.0774], ["Ba", "16e", 0.2248, 0.1015, 0.3308], ["Al", "8c", 0, 0.0631, 0.625], ["Al", "8c", 0, 0.2016, 0.8322], ["Si", "4a", 0, 0, 0.3968], ["Si", "8c", 0, 0.1487, 0.0748], ["Si", "8c", 0, 0.1576, 0.5749], ["Si", "8c", 0, 0.2019, 0.3183], ["Si", "8d", 0.1799, 0, 0.5967]], "relaxed_in": "r²SCAN", "starting_structure": "a guess, made by putting other elements into another crystal's structure, and relaxing or resizing it with learned potentials"}, "ground_state": {"method": "r²SCAN", "program": "dft", "energy_above_hull_meV_per_atom": 2, "magnetic_order": "none"}, "notes_on_the_results": {"notes": ["The plasma frequency is 1.80 eV along c, 1.01 along b and 0.94 along a, with a root mean square of 1.31. On their own k-mesh, these sums have 0.29 states per eV and atom at the Fermi level.", "The resistivity times λ is 47.0 × 10⁻¹⁶ Ω m² along c, 115 along b and 137 along a, with a harmonic mean of 80.4."]}, "run_times": {"this_property": ["r²SCAN single point with band energies, 5 runs (20 atoms, 96 k-points): from 18 s (bands at 30 k-points) to 72 s (bands at 320 k-points) on 16 vCPUs (AMD EPYC), summing to 3.9 min.", "BoltzTraP2, band interpolation and Boltzmann transport, 3 runs (20 atoms): from 3 s (4 bands, 30 irreducible k-points) to 4 s (5 bands, 188 irreducible k-points) on 4 vCPUs (Intel Xeon), summing to 10 s.", "Together these used 64 vCPU-minutes."]}}